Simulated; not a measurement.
{"formula": "FrSrAs", "space_group": "P4/nmm", "property": "Bader charges", "method": {"name": "r²SCAN+rVV10, with Bader's analysis of the density", "program": "our DFT code", "known_error": "In our tests on over 100 crystals, our DFT code's and VASP's mean charges of an element differed by 0.01 e in the median, and by about 0.3 e at most, in perchlorates, where our DFT code's match a calculation with all the electrons."}, "notes": ["A Bader charge is not an oxidation state: in a salt it's usually smaller, and in an alloy it also counts how the atoms share the space.", "Our own script averages the atoms' charges, and gives any maximum of the density on a bond between two like atoms of a non-metal or metalloid to those atoms.", "The values leave out spin–orbit coupling.", "The remaining notes are on the crystal's structure and ground state.", "Nearly all the compounds of Fr from which the hull is built are copies of like elements' compounds, so a missing competing phase is likelier than usual.", "The gap in r²SCAN+rVV10 is typically 20 to 30% too narrow, by our tests."], "structure": {"origin_choice": 2, "cell": {"a": 5.442, "c": 8.36}, "sites": [["Fr", "2c", 0.25, 0.25, 0.3781], ["Sr", "2a", 0.75, 0.25, 0], ["As", "2c", 0.25, 0.25, 0.8169]], "relaxed_in": "r²SCAN+rVV10", "starting_structure": "a guess, made by putting other elements into another crystal's structure, with its cell estimated from like compounds, by learned potentials and a fit to DFT's volumes"}, "values": {"mean_charges_e": {"Fr": 0.66, "Sr": 1.35, "As": -2.01}, "mean_basin_volumes_Å3": {"Fr": 48.6, "Sr": 22.1, "As": 53.0}}, "ground_state": {"method": "r²SCAN+rVV10", "program": "our DFT code", "energy_above_hull_meV_per_atom": 0, "magnetic_order": "none"}, "run_times": {"this_property": ["Our DFT code, r²SCAN+rVV10 single point with Bader charges (6 atoms, 150 k-points): 19 s on 4 vCPUs (AMD EPYC)."]}}